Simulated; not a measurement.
{"material": "Pnnm CuSe₂(010) on I-42m Cu₂ZnGeSe₄(103)", "family": "metals on semiconductors and insulators", "design": {"substrate": "Cu2ZnGeSe4", "film": "CuSe2", "fit": 1}, "method": "One abrupt interface between two stoichiometric slabs in vacuum, at 0 K, with the film strained to the substrate. Indices are on the axes of each space group's standard setting. Each crystal was relaxed beforehand in r²SCAN+rVV10 in VASP. The learned potential PET-MAD ranked its faces and endings, and with D3 chose the arrangement, and but for magnetic metals and some other magnets set the film's thinning and inner displacements and each slab's far face, which DFT holds as they are. r²SCAN+rVV10 in our DFT code (PAW, 480 eV, dipole correction) relaxed up to 6 Å on each side of the interface, and the same atoms of each slab alone, for up to three pairs of endings. The values are those of the pair with the highest work of separation less the cost of its two cuts, which is the potential's less what the bare slabs gain in DFT. Band edges are those of the unstrained bulk crystals in HSE06, plus any spin–orbit shift from r²SCAN in VASP, lined up by the atoms' potentials in each slab's middle, and followed to the interface along any field there.", "check_against_measurements": {"summary": "The barriers were compared with published measurements on 249 pairs, whatever face was measured and with a pair's two barriers related by its measured gap, and were 0.45 eV off for electrons and 0.53 for holes (root mean square), with the largest misses on wide gaps. Their differences between two substrates under one metal beat predicting none, though for electrons only narrowly without the gaps of over 5 eV, but those between two metals on one substrate didn't: they were 0.44 eV off against 0.38, though 70% of those measured at 0.2 eV or more had the right sign. The works were compared with those of 62 pairs, mostly from liquid drops on ceramics or glass and then raised by 28% (the median by which the solid metals' calculated surface energies exceed their liquids' measured surface tensions), and were 0.76 J/m² too high on average, most of all on nitrides, SiC and diamond, and their differences were worse than predicting none (1.04 against 0.54 J/m²). The dipole is unchecked. Where two metals' barriers were calculated to differ by 0.65 eV or more, the measured difference was typically a third of that, so a ranking of metals is the calculation's, and may not hold in real contacts. The 25 electron barriers that were calculated at 0.6 eV or less, with 1.5 eV or more for holes, were 0.5 eV too low on average. About a fifth of the library was added after this comparison: most of its magnets, ordered alloys and semimetals, every crystal of over 24 atoms, and those with Pr, Nd or a noble gas. Eleven electron barriers with those metals, seven of them Cr's, were then 0.77 eV off, or 0.43 without Cr on BN, which was 2.2 eV too low. Three more were stopped unfinished.", "properties": {"electron barrier": {"bar": "missed, with an error in a change of substrate of 0.63 eV, against a bar of 0.40 and 1.31 for predicting no change", "least_change_taken_as_resolved": "0.65 eV"}, "hole barrier": {"bar": "missed, with an error in a change of substrate of 0.80 eV, against a bar of 0.40 and 1.71 for predicting no change", "least_change_taken_as_resolved": "0.8 eV"}}, "failed": {"a barrier's change between two metals on one substrate": "an error of 0.44 eV, against a bar of 0.40 and 0.38 for predicting no change", "work of separation": "an error in a change of 1.04 J/m², against a bar of 0.45 and 0.54 for predicting no change"}}, "known_limit": "Against measurements of liquid metals on crystals with a gap, this method's works of separation did worse than predicting no change. They are those of ideal, clean faces, and can be many times the measured ones, above all on diamond, SiC and nitrides. Our DFT code often warns that a k-mesh, which is shifted off Γ, lacks the crystal's symmetry. For 107 bulk crystals with that warning, the HSE06 gaps were within 0.1 eV of VASP's. Its effect on the slabs is untested.", "warnings": ["Nothing tests how far the two crystals would react in time, or whether this interface could be grown. Other faces, endings or oxygen contents can give very different values."], "caution": "Some of these results are doubtful; see the notes after them.", "substrate": {"formula": "Cu2ZnGeSe4", "space_group": "I-42m", "lattice_lengths_A": [5.562, 5.562, 11.136], "face": "(103)", "cells_in_the_ending": 1, "outer_planes_before_relaxing": "Cu, Se at 0.4 Å, Zn at 0.8 Å, Se at 1.2 Å", "on_the_relaxed_bare_face": "each element's outermost atom lies at a depth of 0.0 Å for Se, 0.6 Å for Cu, 1.0 Å for Zn and 2.0 Å for Ge", "hse06_gap_eV": 0.8, "r2scan_rvv10_gap_without_spin_orbit_coupling_eV": 0.11, "spin_orbit_coupling_included": true, "bare_ionisation_energy_eV": 5.37, "bare_electron_affinity_eV": 4.58}, "film": {"formula": "CuSe2", "space_group": "Pnnm", "lattice_lengths_A": [5.006, 6.195, 3.737], "face": "(010)", "cells_in_the_ending": 1, "outer_planes_before_relaxing": "Se, Cu at 0.7 Å, Se at 1.4 Å", "on_the_relaxed_bare_face": "each element's outermost atom lies at a depth of 0.0 Å for Se and 0.9 Å for Cu", "note": "The lattice lengths are the unstrained crystal's, and the bare levels the strained film's.", "bare_work_function_eV": 5.21}, "fit": "6 cells of CuSe₂(010) on 2 of Cu₂ZnGeSe₄(103), with [20-1] along [3-1-1], in 111.6 Å² and 200 atoms; the film is strained by +4.5% and −4.9% in the plane and +0.7% along its normal", "values": {"electron_barrier_eV": 0.4, "hole_barrier_eV": 0.39, "work_of_separation_J_per_m2": 0.49, "shortest_distance_across_A": 2.34, "interface_dipole_eV": 0.22}, "standard_errors": {"electron_barrier_eV": 0.2, "hole_barrier_eV": 0.2, "interface_dipole_eV": 0.2}, "definitions": {"electron_barrier_eV": "The substrate's conduction edge less the Fermi level.", "hole_barrier_eV": "The Fermi level less the substrate's valence edge.", "work_of_separation_J_per_m2": "The energy to part the interface into two relaxed slabs, with the film still strained.", "shortest_distance_across_A": "The shortest distance between an atom of the substrate and one of the film.", "interface_dipole_eV": "How far joining raises the film's levels against the substrate's, from where a common vacuum level puts them.", "standard_errors": "Rough allowances for tied endings, a field in a slab, charge in r²SCAN's bands or a semimetal's gap on the k-mesh. They aren't statistical, and leave out the method's own error."}, "search": ["the learned potential PET-MAD, with D3's dispersion, relaxed 32 placings of 2 pairs of endings, and has a work of separation of 0.53 J/m² for this one", "Cu₂ZnGeSe₄ ends, before relaxing and in one cell of its face, in Cu, Se at 0.4 Å, Zn at 0.8 Å, Se at 1.2 Å", "CuSe₂ ends, before relaxing and in one cell of its face, in Se, Cu at 0.7 Å, Se at 1.4 Å"], "other_endings": ["in the same DFT with Cu₂ZnGeSe₄ ending in Se, Ge at 0.4 Å, Se at 0.9 Å, Cu at 1.2 Å, which ranks 0.05 J/m² behind: electron barrier 0.43 eV, hole barrier 0.36 eV, dipole +0.10 eV and work of separation 0.43 J/m², with a bare ionisation energy of 5.47 eV for Cu₂ZnGeSe₄ and Se–Ge nearest across (its joined cell's furthest atom, of Cu, moved 0.64 Å; less sure, for charge in r²SCAN's own bands)"], "bonding": "shortest distance across 2.34 Å (Se–Cu, the film's atom first); contacts within 1.17 times their covalent radii and 0.7 Å of both atoms' shortest: Se–Cu 2.7 per nm² at 2.34–2.50 Å, Se–Zn 1.8 per nm² at 2.58–2.68 Å, Cu–Cu 0.9 per nm² at 2.63 Å", "structure": {"cell_A": [[2.781, 10.03, 0.0], [-11.123, 0.0, 0.0], [0.0, 0.0, 50.4]], "symbols": "Se Ge Se Cu Se Zn Se Cu Se Ge Se Cu Se Zn Se Cu Se Ge Se Cu Se Zn Se Cu Se Ge Se Cu Se Zn Se Cu Se Ge Se Cu Se Zn Se Cu Se Ge Se Cu Se Zn Se Cu Se Ge Se Cu Se Zn Se Cu Se Ge Se Cu Se Zn Se Cu Se Ge Se Cu Se Zn Se Cu Se Ge Se Cu Se Zn Se Cu Se Ge Se Cu Se Zn Se Cu Se Ge Se Cu Se Zn Se Cu Se Ge Se Cu Se Zn Se Cu Se Ge Se Cu Se Zn Se Cu Se Ge Se Cu Se Zn Se Cu Se Ge Se Cu Se Zn Se Cu Se Cu Se Se Cu Se Se Cu Se Se Cu Se Se Cu Se Se Cu Se Se Cu Se Se Cu Se Se Cu Se Se Cu Se Se Cu Se Se Cu Se Se Cu Se Se Cu Se Se Cu Se Se Cu Se Se Cu Se Se Cu Se Se Cu Se Se Cu Se Se Cu Se Se Cu Se Se Cu Se Se Cu Se", "substrate_atoms": 128, "positions_from_the_learned_potential_A": [[-6.96, 7.35, 6.85], [-2.32, 5.54, 7.85], [-1.45, 3.47, 7.38], [-2.42, 1.73, 8.59], [-4.0, 9.77, 8.29], [-5.5, 7.91, 8.74], [-4.22, 5.75, 9.2], [-5.79, 3.87, 9.41], [-4.28, 2.03, 9.93], [-5.57, 0.03, 10.3], [-6.96, 8.15, 10.75], [-2.79, 6.23, 11.07], [-1.39, 4.33, 11.46], [-2.79, 2.33, 11.86], [-1.36, 0.36, 12.28], [-5.56, 8.51, 12.64], [-4.2, 6.58, 12.97], [-5.56, 4.65, 13.41], [-4.2, 2.71, 13.85], [-5.56, 0.79, 14.18], [-6.92, 8.94, 14.54], [-2.78, 6.96, 14.95], [-6.92, 4.98, 15.37], [-2.78, 3.1, 15.73], [-1.42, 1.18, 16.06], [-5.56, 9.27, 16.5], [-4.2, 7.34, 16.94], [-5.56, 5.41, 17.27], [-4.14, 3.53, 17.63], [-5.56, 1.56, 18.04], [-6.92, 9.61, 18.45], [-2.78, 7.73, 18.81], [-6.98, 5.8, 19.15], [-2.78, 3.87, 19.59], [-1.42, 1.94, 20.03], [-2.78, 0.01, 20.36], [-4.14, 8.16, 20.72], [-5.56, 6.18, 21.13], [-4.14, 4.2, 21.54], [-5.56, 2.32, 21.9], [-4.2, 0.4, 22.23], [-2.78, 8.5, 22.67], [-6.98, 6.56, 23.11], [-2.78, 4.64, 23.45], [-1.36, 2.76, 23.81], [-2.78, 0.78, 24.22], [-4.14, 8.83, 24.63], [-5.56, 6.95, 24.99], [-4.2, 5.02, 25.32], [-5.56, 3.08, 25.77], [-4.21, 1.14, 26.19], [-2.85, 9.29, 26.61], [-6.9, 7.42, 26.89], [-2.73, 5.38, 27.28], [-1.47, 3.33, 27.69], [-3.02, 1.47, 28.25], [-4.17, 9.71, 28.55], [-5.47, 7.71, 28.84], [-4.12, 5.75, 29.27], [-5.21, 3.67, 29.16], [-3.97, 2.12, 30.3], [-5.05, 0.0, 30.21], [-6.79, 7.98, 30.77], [-3.01, 6.02, 31.42], [-1.4, 7.35, 6.85], [-7.88, 5.54, 7.85], [-7.01, 3.47, 7.38], [-7.98, 1.73, 8.59], [1.57, 9.77, 8.29], [0.07, 7.91, 8.74], [1.34, 5.75, 9.2], [-0.23, 3.87, 9.41], [-9.84, 2.03, 9.93], [-0.0, 0.03, 10.3], [-1.4, 8.15, 10.75], [-8.35, 6.23, 11.07], [-6.95, 4.33, 11.46], [-8.35, 2.33, 11.86], [-6.92, 0.36, 12.28], [-0.0, 8.51, 12.64], [1.36, 6.58, 12.97], [-0.0, 4.65, 13.41], [-9.76, 2.71, 13.85], [-0.0, 0.79, 14.18], [-1.36, 8.94, 14.54], [-8.34, 6.96, 14.95], [-1.36, 4.98, 15.37], [-8.34, 3.1, 15.73], [-6.98, 1.18, 16.06], [-0.0, 9.27, 16.5], [1.36, 7.34, 16.94], [-0.0, 5.41, 17.27], [-9.71, 3.53, 17.63], [-0.0, 1.56, 18.04], [-1.36, 9.61, 18.45], [-8.34, 7.73, 18.81], [-1.42, 5.8, 19.15], [-8.34, 3.87, 19.59], [-6.98, 1.94, 20.03], [-8.34, 0.01, 20.36], [1.42, 8.16, 20.72], [-0.0, 6.18, 21.13], [-9.71, 4.2, 21.54], [-0.0, 2.32, 21.9], [-9.76, 0.4, 22.23], [-8.34, 8.5, 22.67], [-1.42, 6.56, 23.11], [-8.34, 4.64, 23.45], [-6.92, 2.76, 23.81], [-8.34, 0.78, 24.22], [1.42, 8.83, 24.63], [-0.0, 6.95, 24.99], [1.36, 5.02, 25.32], [-0.0, 3.08, 25.79], [-9.74, 1.16, 26.22], [-8.37, 9.29, 26.57], [-1.4, 7.39, 26.83], [-8.26, 5.41, 27.24], [-6.98, 3.36, 27.7], [-8.5, 1.52, 28.27], [1.3, 9.61, 28.43], [-0.0, 7.62, 28.77], [1.31, 5.62, 29.12], [0.12, 3.6, 29.38], [-9.69, 1.94, 30.26], [-8.21, 9.97, 30.27], [-1.26, 7.87, 30.72], [-8.23, 6.19, 30.7], [-3.12, 2.89, 43.55], [-1.38, 4.27, 42.62], [-3.37, 5.95, 42.25], [-1.25, 3.36, 40.34], [-3.45, 6.8, 39.7], [-1.48, 5.24, 38.97], [-3.06, 2.72, 37.21], [-1.35, 4.3, 36.51], [-3.33, 5.86, 35.88], [-1.24, 3.33, 33.92], [-3.74, 6.97, 33.77], [-1.04, 5.0, 32.25], [0.13, 7.91, 43.55], [1.87, 9.29, 42.62], [-2.9, 0.94, 42.25], [2.0, 8.37, 40.34], [-2.98, 1.78, 39.7], [-1.01, 0.23, 38.97], [0.16, 7.73, 37.23], [1.85, 9.32, 36.52], [-2.88, 0.84, 35.82], [1.8, 8.44, 33.89], [-3.05, 1.76, 33.48], [-1.06, 0.34, 32.52], [0.59, 2.89, 43.55], [-8.79, 4.27, 42.62], [0.34, 5.95, 42.25], [-8.66, 3.36, 40.34], [0.26, 6.8, 39.7], [-8.89, 5.24, 38.97], [0.6, 2.76, 37.24], [-8.77, 4.29, 36.5], [0.35, 5.87, 35.81], [-8.64, 3.38, 34.0], [0.07, 6.78, 33.5], [-8.83, 5.47, 32.85], [-7.29, 7.91, 43.55], [-5.55, 9.29, 42.62], [-10.32, 0.94, 42.25], [-5.42, 8.37, 40.34], [-10.4, 1.78, 39.7], [-8.43, 0.23, 38.97], [-7.3, 7.75, 37.28], [-5.57, 9.36, 36.6], [-10.34, 0.87, 35.88], [-5.53, 8.58, 34.21], [-10.45, 1.76, 33.55], [-8.47, 0.45, 32.77], [-6.82, 2.89, 43.55], [-5.08, 4.27, 42.62], [-7.07, 5.95, 42.25], [-4.95, 3.36, 40.34], [-7.16, 6.8, 39.7], [-5.18, 5.24, 38.97], [-6.79, 2.77, 37.29], [-5.04, 4.28, 36.53], [-7.02, 5.88, 35.91], [-4.91, 3.47, 33.99], [-7.27, 7.01, 33.78], [-5.09, 5.41, 32.63], [-3.58, 7.91, 43.55], [-1.84, 9.29, 42.62], [-6.61, 0.94, 42.25], [-1.71, 8.37, 40.34], [-6.69, 1.78, 39.7], [-4.72, 0.23, 38.97], [-3.55, 7.72, 37.3], [-1.83, 9.29, 36.55], [-6.57, 0.89, 35.95], [-1.86, 8.35, 34.12], [-6.72, 1.84, 33.69], [-4.91, 0.34, 32.85]], "relaxed_positions_A": [[-6.96, 7.35, 6.85], [-2.32, 5.54, 7.85], [-1.45, 3.47, 7.38], [-2.42, 1.73, 8.59], [-4.0, 9.77, 8.29], [-5.5, 7.91, 8.74], [-4.22, 5.75, 9.2], [-5.79, 3.87, 9.41], [-4.28, 2.03, 9.93], [-5.57, 0.03, 10.3], [-6.96, 8.15, 10.75], [-2.79, 6.23, 11.07], [-1.39, 4.33, 11.46], [-2.79, 2.33, 11.86], [-1.36, 0.36, 12.28], [-5.56, 8.51, 12.64], [-4.2, 6.58, 12.97], [-5.56, 4.65, 13.41], [-4.2, 2.71, 13.85], [-5.56, 0.79, 14.18], [-6.92, 8.94, 14.54], [-2.78, 6.96, 14.95], [-6.92, 4.98, 15.37], [-2.78, 3.1, 15.73], [-1.42, 1.18, 16.06], [-5.56, 9.27, 16.5], [-4.2, 7.34, 16.94], [-5.56, 5.41, 17.27], [-4.14, 3.53, 17.63], [-5.56, 1.56, 18.04], [-6.92, 9.61, 18.45], [-2.78, 7.73, 18.81], [-6.98, 5.8, 19.15], [-2.78, 3.87, 19.59], [-1.42, 1.94, 20.03], [-2.78, 0.01, 20.36], [-4.14, 8.16, 20.72], [-5.56, 6.18, 21.13], [-4.14, 4.2, 21.54], [-5.56, 2.32, 21.9], [-4.2, 0.4, 22.23], [-2.78, 8.5, 22.67], [-6.98, 6.56, 23.11], [-2.78, 4.64, 23.45], [-1.36, 2.76, 23.81], [-2.78, 0.78, 24.22], [-4.14, 8.83, 24.63], [-5.56, 6.95, 24.99], [-4.2, 5.02, 25.32], [-5.56, 3.07, 25.77], [-4.2, 1.14, 26.2], [-2.85, 9.3, 26.6], [-6.9, 7.41, 26.88], [-2.73, 5.38, 27.28], [-1.46, 3.33, 27.69], [-2.98, 1.48, 28.24], [-4.17, 9.72, 28.53], [-5.48, 7.71, 28.82], [-4.14, 5.75, 29.26], [-5.21, 3.67, 29.16], [-3.96, 2.11, 30.29], [-5.07, -0.0, 30.19], [-6.78, 8.0, 30.76], [-3.05, 6.05, 31.41], [-1.4, 7.35, 6.85], [-7.88, 5.54, 7.85], [-7.01, 3.47, 7.38], [-7.98, 1.73, 8.59], [1.57, 9.77, 8.29], [0.07, 7.91, 8.74], [1.34, 5.75, 9.2], [-0.23, 3.87, 9.41], [-9.84, 2.03, 9.93], [-0.0, 0.03, 10.3], [-1.4, 8.15, 10.75], [-8.35, 6.23, 11.07], [-6.95, 4.33, 11.46], [-8.35, 2.33, 11.86], [-6.92, 0.36, 12.28], [0.0, 8.51, 12.64], [1.36, 6.58, 12.97], [0.0, 4.65, 13.41], [-9.76, 2.71, 13.85], [0.0, 0.79, 14.18], [-1.36, 8.94, 14.54], [-8.34, 6.96, 14.95], [-1.36, 4.98, 15.37], [-8.34, 3.1, 15.73], [-6.98, 1.18, 16.06], [0.0, 9.27, 16.5], [1.36, 7.34, 16.94], [0.0, 5.41, 17.27], [-9.71, 3.53, 17.63], [0.0, 1.56, 18.04], [-1.36, 9.61, 18.45], [-8.34, 7.73, 18.81], [-1.42, 5.8, 19.15], [-8.34, 3.87, 19.59], [-6.98, 1.94, 20.03], [-8.34, 0.01, 20.36], [1.42, 8.16, 20.72], [0.0, 6.18, 21.13], [-9.71, 4.2, 21.54], [0.0, 2.32, 21.9], [-9.76, 0.4, 22.23], [-8.34, 8.5, 22.67], [-1.42, 6.56, 23.11], [-8.34, 4.64, 23.45], [-6.92, 2.76, 23.81], [-8.34, 0.78, 24.22], [1.42, 8.83, 24.63], [0.0, 6.95, 24.99], [1.36, 5.02, 25.32], [-0.0, 3.07, 25.78], [-9.73, 1.16, 26.23], [-8.36, 9.29, 26.56], [-1.4, 7.39, 26.83], [-8.26, 5.4, 27.24], [-6.98, 3.35, 27.7], [-8.51, 1.53, 28.28], [1.31, 9.62, 28.41], [0.01, 7.62, 28.76], [1.33, 5.64, 29.13], [0.16, 3.61, 29.34], [-9.69, 1.96, 30.28], [-8.22, 9.98, 30.27], [-1.26, 7.87, 30.71], [-8.26, 6.23, 30.75], [-3.12, 2.9, 43.59], [-1.38, 4.28, 42.66], [-3.37, 5.96, 42.29], [-1.25, 3.37, 40.38], [-3.45, 6.81, 39.74], [-1.48, 5.26, 39.01], [-3.06, 2.73, 37.21], [-1.35, 4.31, 36.54], [-3.34, 5.85, 35.9], [-1.24, 3.33, 33.92], [-3.73, 6.97, 33.77], [-1.09, 5.03, 32.28], [0.13, 7.92, 43.59], [1.86, 9.3, 42.66], [-2.91, 0.95, 42.29], [2.0, 8.38, 40.38], [-2.99, 1.8, 39.74], [-1.01, 0.24, 39.01], [0.16, 7.75, 37.24], [1.88, 9.33, 36.57], [-2.88, 0.84, 35.84], [1.85, 8.41, 33.88], [-3.06, 1.8, 33.48], [-1.07, 0.33, 32.53], [0.59, 2.9, 43.59], [-8.79, 4.28, 42.66], [0.34, 5.96, 42.29], [-8.66, 3.37, 40.38], [0.26, 6.81, 39.74], [-8.89, 5.26, 39.01], [0.58, 2.77, 37.24], [-8.77, 4.29, 36.55], [0.34, 5.88, 35.84], [-8.65, 3.34, 33.98], [0.09, 6.79, 33.5], [-8.88, 5.45, 32.86], [-7.29, 7.92, 43.59], [-5.55, 9.3, 42.66], [-10.32, 0.95, 42.29], [-5.42, 8.38, 40.38], [-10.4, 1.8, 39.74], [-8.43, 0.24, 39.01], [-7.3, 7.76, 37.29], [-5.56, 9.35, 36.65], [-10.33, 0.88, 35.89], [-5.54, 8.58, 34.24], [-10.46, 1.76, 33.52], [-8.46, 0.43, 32.79], [-6.83, 2.9, 43.59], [-5.09, 4.28, 42.66], [-7.08, 5.96, 42.29], [-4.96, 3.37, 40.38], [-7.16, 6.81, 39.74], [-5.19, 5.26, 39.01], [-6.8, 2.78, 37.31], [-5.06, 4.28, 36.57], [-7.04, 5.87, 35.92], [-4.93, 3.47, 33.99], [-7.21, 6.95, 33.69], [-5.13, 5.43, 32.63], [-3.58, 7.92, 43.59], [-1.84, 9.3, 42.66], [-6.61, 0.95, 42.29], [-1.71, 8.38, 40.38], [-6.69, 1.8, 39.74], [-4.72, 0.24, 39.01], [-3.53, 7.72, 37.31], [-1.83, 9.3, 36.56], [-6.58, 0.88, 35.98], [-1.85, 8.36, 34.11], [-6.72, 1.84, 33.69], [-4.91, 0.35, 32.84]], "largest_force_eV_per_A": 0.044}, "notes_on_the_results": {"warnings": ["The Fermi level has reached r²SCAN's own valence band, whose carriers hold it back, so the barriers are less sure. The edges are read just behind the relaxed atoms."]}, "run_times": ["structure search with the learned potential PET-MAD and D3 (200 atoms): 281 s on 16 vCPUs (Intel Xeon).", "r²SCAN+rVV10 potentials and edges of a bulk crystal in our DFT code (8 atoms): 9 s on 16 vCPUs (Intel Xeon).", "HSE06 band edges of a bulk crystal in our DFT code (8 atoms): 12 s on 16 vCPUs (AMD EPYC).", "r²SCAN+rVV10 relaxation of a slab in our DFT code, 5 runs (72 to 200 atoms): 72 to 1,630 s each on 16 vCPUs (AMD EPYC, Intel Xeon).", "r²SCAN+rVV10 single point of a slab in our DFT code, 2 runs (200 atoms): 817 to 913 s each on 60 vCPUs (Intel Xeon).", "r²SCAN+rVV10 single point of a slab in our DFT code, 3 runs (72 to 128 atoms): 297 to 410 s each on 16 vCPUs (AMD EPYC, Intel Xeon)."]}